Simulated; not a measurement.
{"material": "Fm-3m Mg₂Ge(110) on Pnma Sr₂Si(100)", "family": "junctions of semiconductors and insulators", "design": {"substrate": "Sr2Si", "film": "Mg2Ge", "fit": 1}, "method": "One abrupt interface between two stoichiometric slabs in vacuum, at 0 K, with the film strained to the substrate. Indices are on the axes of each space group's standard setting. Each crystal was relaxed beforehand in r²SCAN+rVV10 in VASP. The learned potential PET-MAD ranked its faces and endings, and with D3 chose the arrangement, and but for magnetic metals and some other magnets set the film's thinning and inner displacements and each slab's far face, which DFT holds as they are. r²SCAN+rVV10 in our DFT code (PAW, 480 eV, dipole correction) relaxed up to 6 Å on each side of the interface, and the same atoms of each slab alone, for up to three pairs of endings. The values are those of the pair with the highest work of separation less the cost of its two cuts, which is the potential's less what the bare slabs gain in DFT. Band edges are those of the unstrained bulk crystals in HSE06, plus any spin–orbit shift from r²SCAN in VASP, lined up by the atoms' potentials in each slab's middle, and followed to the interface along any field there.", "check_against_measurements": {"summary": "The valence offsets were compared with published measurements on 103 pairs, whatever face was measured, and the conduction offsets on 40, many of them derived from measured gaps. They were 0.91 and 0.93 eV off (root mean square). Half of the valence offsets were within 0.38 eV, but 19 missed by over 1 eV, and the worst by 3.9 eV. Sorted afterwards, those with a face that is said to be made neutral by a partly filled plane, or with a warning of a field, did no better than predicting no change, and those with a gap of over 6 eV were about 1.2 eV off. The work and the dipole are unchecked. About a fifth of the library was added after this comparison: most of its magnets, ordered alloys and semimetals, every crystal of over 24 atoms, and those with Pr, Nd or a noble gas.", "properties": {"valence offset": {"bar": "missed, with a mean error in a change of 0.92 eV, against a bar of 0.35 and 1.76 for predicting no change", "least_change_taken_as_resolved": "0.95 eV"}, "conduction offset": {"bar": "missed, with a mean error in a change of 0.70 eV, against a bar of 0.35 and 1.42 for predicting no change", "least_change_taken_as_resolved": "0.95 eV"}}}, "known_limit": "Our DFT code often warns that a k-mesh, which is shifted off Γ, lacks the crystal's symmetry. For 107 bulk crystals with that warning, the HSE06 gaps were within 0.1 eV of VASP's. Its effect on the slabs is untested.", "warnings": ["Nothing tests how far the two crystals would react in time, or whether this interface could be grown. Other faces, endings or oxygen contents can give very different values."], "caution": "Some of these results are doubtful; see the notes after them.", "substrate": {"formula": "Sr2Si", "space_group": "Pnma", "lattice_lengths_A": [8.091, 5.12, 9.56], "face": "(100)", "cells_in_the_ending": 1, "outer_planes_before_relaxing": "Sr, Sr at 1.1 Å, Si₂ at 1.9 Å, Sr at 2.7 Å", "on_the_relaxed_bare_face": "each element's outermost atom lies at a depth of 0.0 Å for Sr and 1.2 Å for Si", "hse06_gap_eV": 0.79, "r2scan_rvv10_gap_without_spin_orbit_coupling_eV": 0.59, "spin_orbit_coupling_included": true, "bare_ionisation_energy_eV": 2.44, "bare_electron_affinity_eV": 1.65}, "film": {"formula": "Mg2Ge", "space_group": "Fm-3m", "lattice_lengths_A": [6.343, 6.343, 6.343], "face": "(110)", "cells_in_the_ending": 1, "outer_planes_before_relaxing": "Mg₂Ge, Mg₂Ge at 2.2 Å", "on_the_relaxed_bare_face": "each element's outermost atom lies at a depth of 0.0 Å for Ge and 0.1 Å for Mg", "note": "The lattice lengths are the unstrained crystal's, and the bare levels the strained film's.", "hse06_gap_eV": 0.42, "r2scan_rvv10_gap_without_spin_orbit_coupling_eV": 0.39, "spin_orbit_coupling_included": true, "bare_ionisation_energy_eV": 4.15, "bare_electron_affinity_eV": 3.73}, "fit": "5 cells of Mg₂Ge(110) on 3 of Sr₂Si(100), with [1-11] along [011], in 146.9 Å² and 258 atoms; the film is strained by +4.6% and −1.3% in the plane and −0.6% along its normal", "values": {"valence_offset_eV": -0.11, "conduction_offset_eV": -0.48, "work_of_separation_J_per_m2": 1.09, "shortest_distance_across_A": 2.56, "interface_dipole_eV": 1.6, "alignment": "between types I and II, as the two valence edges are nearly level"}, "standard_errors": {}, "definitions": {"valence_offset_eV": "The film's valence edge less the substrate's.", "conduction_offset_eV": "The film's conduction edge less the substrate's.", "work_of_separation_J_per_m2": "The energy to part the interface into two relaxed slabs, with the film still strained.", "shortest_distance_across_A": "The shortest distance between an atom of the substrate and one of the film.", "interface_dipole_eV": "How far joining raises the film's levels against the substrate's, from where a common vacuum level puts them."}, "search": ["the learned potential PET-MAD, with D3's dispersion, relaxed 32 placings, and has a work of separation of 1.23 J/m² for this one", "Sr₂Si ends, before relaxing and in one cell of its face, in Sr, Sr at 1.1 Å, Si₂ at 1.9 Å, Sr at 2.7 Å", "Mg₂Ge ends, before relaxing and in one cell of its face, in Mg₂Ge, Mg₂Ge at 2.2 Å"], "other_endings": [], "bonding": "shortest distance across 2.56 Å (Mg–Si, the film's atom first); contacts within 1.17 times their covalent radii and 0.7 Å of both atoms' shortest: Mg–Si 4.1 per nm² at 2.56–2.82 Å, Ge–Sr 8.9 per nm² at 2.99–3.68 Å, Mg–Sr 9.5 per nm² at 3.18–3.83 Å", "structure": {"cell_A": [[5.12, 9.56, 0.0], [-10.241, 9.56, 0.0], [0.0, 0.0, 60.48]], "symbols": "Sr Sr Si Si Sr Sr Sr Sr Si Si Sr Sr Sr Sr Si Si Sr Sr Sr Sr Si Si Sr Sr Sr Sr Si Si Sr Sr Sr Sr Si Si Sr Sr Sr Sr Si Si Sr Sr Sr Sr Si Si Sr Sr Sr Sr Si Si Sr Sr Sr Sr Si Si Sr Sr Sr Sr Si Si Sr Sr Sr Sr Si Si Sr Sr Sr Sr Si Si Sr Sr Sr Sr Si Si Sr Sr Sr Sr Si Si Sr Sr Sr Sr Si Si Sr Sr Sr Sr Si Si Sr Sr Sr Sr Si Si Sr Sr Mg Mg Ge Mg Mg Ge Mg Mg Ge Mg Mg Ge Mg Mg Ge Mg Mg Ge Mg Mg Ge Mg Mg Ge Mg Mg Ge Mg Mg Ge Mg Mg Ge Mg Mg Ge Mg Mg Ge Mg Mg Ge Mg Mg Ge Mg Mg Ge Mg Mg Ge Mg Mg Ge Mg Mg Ge Mg Mg Ge Mg Mg Ge Mg Mg Ge Mg Mg Ge Mg Mg Ge Mg Mg Ge Mg Mg Ge Mg Mg Ge Mg Mg Ge Mg Mg Ge Mg Mg Ge Mg Mg Ge Mg Mg Ge Mg Mg Ge Mg Mg Ge Mg Mg Ge Mg Mg Ge Mg Mg Ge Mg Mg Ge Mg Mg Ge Mg Mg Ge Mg Mg Ge Mg Mg Ge Mg Mg Ge Mg Mg Ge Mg Mg Ge Mg Mg Ge Mg Mg Ge Mg Mg Ge Mg Mg Ge Mg Mg Ge", "substrate_atoms": 108, "positions_from_the_learned_potential_A": [[-3.84, 17.24, 7.72], [-3.84, 13.31, 8.21], [-1.28, 15.39, 8.98], [-3.84, 10.51, 9.41], [-6.4, 8.96, 10.06], [-1.27, 12.66, 11.05], [-3.83, 16.0, 11.39], [-3.84, 10.29, 12.56], [-6.4, 8.58, 13.27], [-3.84, 13.36, 13.32], [-1.28, 15.08, 14.09], [-1.28, 11.24, 15.16], [-3.84, 17.44, 15.47], [-3.84, 13.6, 16.55], [-1.28, 15.32, 17.31], [-3.84, 10.54, 17.37], [-6.4, 8.82, 18.13], [-1.28, 12.66, 19.21], [-3.84, 16.02, 19.52], [-3.84, 10.3, 20.59], [-6.4, 8.58, 21.36], [-3.84, 13.36, 21.41], [-1.28, 15.08, 22.18], [-1.28, 11.24, 23.25], [-3.84, 17.44, 23.56], [-3.84, 13.6, 24.64], [-1.28, 15.32, 25.4], [-3.84, 10.54, 25.46], [-6.35, 8.78, 26.31], [-1.11, 12.54, 27.28], [-4.04, 16.12, 27.41], [-3.81, 10.52, 28.53], [-6.01, 8.58, 29.56], [-3.91, 13.48, 28.91], [-1.48, 15.14, 29.86], [-0.81, 11.44, 31.61], [1.28, 7.68, 7.72], [1.28, 3.75, 8.21], [-6.4, 15.39, 8.98], [-8.96, 10.51, 9.41], [3.84, 8.96, 10.06], [-6.39, 12.66, 11.05], [1.29, 6.44, 11.39], [-8.96, 10.29, 12.56], [3.84, 8.58, 13.27], [1.28, 3.8, 13.32], [-6.4, 15.08, 14.09], [-6.4, 11.24, 15.16], [1.28, 7.88, 15.47], [1.28, 4.04, 16.55], [-6.4, 15.32, 17.31], [-8.96, 10.54, 17.37], [3.84, 8.82, 18.13], [-6.4, 12.66, 19.21], [1.28, 6.46, 19.52], [-8.96, 10.3, 20.59], [3.84, 8.58, 21.36], [1.28, 3.8, 21.41], [-6.4, 15.08, 22.18], [-6.4, 11.24, 23.25], [1.28, 7.88, 23.56], [1.28, 4.04, 24.64], [-6.4, 15.32, 25.4], [-8.96, 10.54, 25.46], [3.82, 8.92, 26.18], [-6.58, 12.59, 27.24], [1.22, 6.47, 27.54], [-9.02, 10.21, 29.21], [3.93, 8.32, 29.18], [1.04, 3.95, 29.61], [-6.43, 14.91, 30.22], [-6.64, 10.42, 31.89], [-3.84, 7.68, 7.72], [-3.84, 3.75, 8.21], [-1.28, 5.83, 8.98], [1.28, 10.51, 9.41], [-1.28, 8.96, 10.06], [-1.27, 3.1, 11.05], [-3.83, 6.44, 11.39], [1.28, 10.29, 12.56], [-1.28, 8.58, 13.27], [-3.84, 3.8, 13.32], [-1.28, 5.52, 14.09], [-1.28, 1.68, 15.16], [-3.84, 7.88, 15.47], [-3.84, 4.04, 16.55], [-1.28, 5.76, 17.31], [1.28, 10.54, 17.37], [-1.28, 8.82, 18.13], [-1.28, 3.1, 19.21], [-3.84, 6.46, 19.52], [1.28, 10.3, 20.59], [-1.28, 8.58, 21.36], [-3.84, 3.8, 21.41], [-1.28, 5.52, 22.18], [-1.28, 1.68, 23.25], [-3.84, 7.88, 23.56], [-3.84, 4.04, 24.64], [-1.28, 5.76, 25.4], [1.28, 10.54, 25.46], [-1.27, 8.87, 26.1], [-1.31, 3.18, 27.49], [-3.57, 6.44, 27.73], [1.36, 10.02, 29.09], [-1.39, 8.75, 29.17], [1.13, 13.26, 29.65], [-0.18, 6.63, 31.15], [-1.68, 2.66, 31.47], [-4.82, 11.27, 52.67], [-3.5, 8.64, 52.67], [-6.21, 9.0, 52.76], [-5.46, 7.59, 50.54], [-6.97, 10.42, 50.54], [-2.63, 7.09, 50.58], [-4.92, 11.4, 48.29], [-3.4, 8.52, 48.29], [-6.21, 9.0, 48.29], [-5.44, 7.57, 46.06], [-6.99, 10.43, 46.06], [-2.63, 7.09, 46.06], [-4.92, 11.4, 43.83], [-3.4, 8.52, 43.83], [-6.21, 9.0, 43.83], [-5.44, 7.57, 41.6], [-6.99, 10.43, 41.6], [-2.63, 7.09, 41.6], [-4.92, 11.4, 39.37], [-3.4, 8.52, 39.37], [-6.21, 9.0, 39.37], [-5.41, 7.56, 37.18], [-6.91, 10.38, 37.2], [-2.62, 7.08, 37.18], [-4.65, 11.63, 34.69], [-3.56, 8.56, 35.01], [-6.2, 9.1, 34.87], [-5.57, 7.39, 32.75], [-7.67, 11.85, 34.69], [-2.87, 7.03, 32.88], [2.35, 7.45, 52.67], [-6.58, 14.38, 52.67], [0.96, 5.18, 52.76], [1.71, 3.77, 50.54], [0.2, 6.59, 50.54], [-5.7, 12.83, 50.58], [2.24, 7.57, 48.29], [-6.47, 14.25, 48.29], [0.96, 5.18, 48.29], [1.73, 3.75, 46.06], [0.18, 6.61, 46.06], [-5.7, 12.83, 46.06], [2.24, 7.57, 43.83], [-6.47, 14.25, 43.83], [0.96, 5.18, 43.83], [1.73, 3.75, 41.6], [0.18, 6.61, 41.6], [-5.7, 12.83, 41.6], [2.24, 7.57, 39.37], [-6.47, 14.25, 39.37], [0.96, 5.18, 39.37], [1.68, 3.8, 37.19], [0.18, 6.6, 37.1], [-5.72, 12.81, 37.1], [1.96, 7.55, 34.6], [-6.6, 14.54, 35.07], [0.92, 5.15, 34.81], [1.57, 3.7, 32.24], [-1.01, 8.69, 33.59], [-5.98, 13.17, 32.89], [-0.72, 13.19, 52.67], [0.59, 10.55, 52.67], [-2.12, 10.92, 52.76], [-1.36, 9.51, 50.54], [-2.87, 12.33, 50.54], [1.47, 9.0, 50.58], [-0.83, 13.31, 48.29], [0.7, 10.43, 48.29], [-2.11, 10.91, 48.29], [-1.34, 9.49, 46.06], [-2.89, 12.34, 46.06], [1.47, 9.0, 46.06], [-0.83, 13.31, 43.83], [0.7, 10.43, 43.83], [-2.11, 10.91, 43.83], [-1.34, 9.49, 41.6], [-2.89, 12.34, 41.6], [1.47, 9.0, 41.6], [-0.83, 13.31, 39.37], [0.7, 10.43, 39.37], [-2.11, 10.91, 39.37], [-1.34, 9.47, 37.12], [-2.86, 12.29, 37.13], [1.48, 9.01, 37.1], [-0.86, 13.3, 34.92], [0.68, 10.59, 34.95], [-2.05, 10.86, 34.86], [-3.46, 8.2, 30.68], [-3.81, 13.04, 31.43], [1.46, 9.28, 32.6], [-8.92, 9.36, 52.67], [-2.48, 16.29, 52.67], [-5.19, 16.65, 52.76], [-4.43, 15.24, 50.54], [4.3, 8.5, 50.54], [-1.6, 14.74, 50.58], [-9.02, 9.49, 48.29], [-2.38, 16.17, 48.29], [-5.19, 16.65, 48.29], [-4.41, 15.22, 46.06], [4.28, 8.52, 46.06], [-1.6, 14.74, 46.06], [-9.02, 9.49, 43.83], [-2.38, 16.17, 43.83], [-5.19, 16.65, 43.83], [-4.41, 15.22, 41.6], [4.28, 8.52, 41.6], [-1.6, 14.74, 41.6], [-9.02, 9.49, 39.37], [-2.38, 16.17, 39.37], [-5.19, 16.65, 39.37], [-4.42, 15.25, 37.13], [4.22, 8.53, 37.2], [-1.6, 14.72, 37.19], [-8.91, 9.28, 34.94], [-2.28, 16.14, 35.03], [-5.37, 16.83, 34.94], [-4.37, 15.3, 33.13], [4.05, 8.7, 31.75], [-1.79, 14.59, 32.82], [-1.75, 5.54, 52.67], [-0.43, 2.91, 52.67], [-3.14, 3.27, 52.76], [2.74, 11.42, 50.54], [-3.89, 4.68, 50.54], [0.45, 1.36, 50.58], [-1.85, 5.66, 48.29], [-0.33, 2.78, 48.29], [-3.14, 3.27, 48.29], [2.76, 11.4, 46.06], [-3.91, 4.69, 46.06], [0.45, 1.35, 46.06], [-1.85, 5.66, 43.83], [-0.33, 2.78, 43.83], [-3.14, 3.27, 43.83], [2.76, 11.4, 41.6], [-3.91, 4.69, 41.6], [0.45, 1.35, 41.6], [-1.85, 5.66, 39.37], [-0.33, 2.78, 39.37], [-3.14, 3.27, 39.37], [2.74, 11.45, 37.13], [-3.88, 4.68, 37.09], [0.47, 1.37, 37.1], [-1.87, 5.68, 34.88], [-0.39, 2.93, 34.89], [-3.11, 3.29, 34.76], [3.52, 9.97, 34.35], [-4.13, 4.78, 32.27], [0.6, 1.22, 32.89]], "relaxed_positions_A": [[-3.84, 17.24, 7.72], [-3.84, 13.31, 8.21], [-1.28, 15.39, 8.98], [-3.84, 10.51, 9.41], [-6.4, 8.96, 10.06], [-1.27, 12.66, 11.05], [-3.83, 16.0, 11.39], [-3.84, 10.29, 12.56], [-6.4, 8.58, 13.27], [-3.84, 13.36, 13.32], [-1.28, 15.08, 14.09], [-1.28, 11.24, 15.16], [-3.84, 17.44, 15.47], [-3.84, 13.6, 16.55], [-1.28, 15.32, 17.31], [-3.84, 10.54, 17.37], [-6.4, 8.82, 18.13], [-1.28, 12.66, 19.21], [-3.84, 16.02, 19.52], [-3.84, 10.3, 20.59], [-6.4, 8.58, 21.36], [-3.84, 13.36, 21.41], [-1.28, 15.08, 22.18], [-1.28, 11.24, 23.25], [-3.84, 17.44, 23.56], [-3.84, 13.6, 24.64], [-1.28, 15.32, 25.4], [-3.84, 10.54, 25.46], [-6.34, 8.76, 26.32], [-1.11, 12.52, 27.27], [-4.03, 16.11, 27.41], [-3.8, 10.5, 28.52], [-5.96, 8.55, 29.61], [-3.91, 13.46, 28.9], [-1.49, 15.13, 29.85], [-0.78, 11.45, 31.57], [1.28, 7.68, 7.72], [1.28, 3.75, 8.21], [-6.4, 15.39, 8.98], [-8.96, 10.51, 9.41], [3.84, 8.96, 10.06], [-6.39, 12.66, 11.05], [1.29, 6.44, 11.39], [-8.96, 10.29, 12.56], [3.84, 8.58, 13.27], [1.28, 3.8, 13.32], [-6.4, 15.08, 14.09], [-6.4, 11.24, 15.16], [1.28, 7.88, 15.47], [1.28, 4.04, 16.55], [-6.4, 15.32, 17.31], [-8.96, 10.54, 17.37], [3.84, 8.82, 18.13], [-6.4, 12.66, 19.21], [1.28, 6.46, 19.52], [-8.96, 10.3, 20.59], [3.84, 8.58, 21.36], [1.28, 3.8, 21.41], [-6.4, 15.08, 22.18], [-6.4, 11.24, 23.25], [1.28, 7.88, 23.56], [1.28, 4.04, 24.64], [-6.4, 15.32, 25.4], [-8.96, 10.54, 25.46], [3.82, 8.89, 26.17], [-6.59, 12.57, 27.22], [1.19, 6.49, 27.55], [-9.03, 10.2, 29.2], [3.94, 8.27, 29.18], [1.02, 3.93, 29.61], [-6.44, 14.86, 30.17], [-6.64, 10.46, 31.87], [-3.84, 7.68, 7.72], [-3.84, 3.75, 8.21], [-1.28, 5.83, 8.98], [1.28, 10.51, 9.41], [-1.28, 8.96, 10.06], [-1.27, 3.1, 11.05], [-3.83, 6.44, 11.39], [1.28, 10.29, 12.56], [-1.28, 8.58, 13.27], [-3.84, 3.8, 13.32], [-1.28, 5.52, 14.09], [-1.28, 1.68, 15.16], [-3.84, 7.88, 15.47], [-3.84, 4.04, 16.55], [-1.28, 5.76, 17.31], [1.28, 10.54, 17.37], [-1.28, 8.82, 18.13], [-1.28, 3.1, 19.21], [-3.84, 6.46, 19.52], [1.28, 10.3, 20.59], [-1.28, 8.58, 21.36], [-3.84, 3.8, 21.41], [-1.28, 5.52, 22.18], [-1.28, 1.68, 23.25], [-3.84, 7.88, 23.56], [-3.84, 4.04, 24.64], [-1.28, 5.76, 25.4], [1.28, 10.54, 25.46], [-1.28, 8.85, 26.08], [-1.32, 3.18, 27.47], [-3.55, 6.43, 27.76], [1.38, 10.05, 29.04], [-1.36, 8.75, 29.17], [1.12, 13.25, 29.66], [-0.15, 6.65, 31.16], [-1.67, 2.67, 31.45], [-4.82, 11.29, 52.72], [-3.5, 8.66, 52.72], [-6.21, 9.02, 52.81], [-5.45, 7.61, 50.59], [-6.96, 10.43, 50.59], [-2.62, 7.11, 50.63], [-4.92, 11.41, 48.34], [-3.4, 8.53, 48.34], [-6.21, 9.02, 48.34], [-5.44, 7.59, 46.11], [-6.98, 10.45, 46.11], [-2.63, 7.11, 46.11], [-4.92, 11.41, 43.88], [-3.4, 8.53, 43.88], [-6.21, 9.02, 43.88], [-5.44, 7.59, 41.65], [-6.98, 10.45, 41.65], [-2.63, 7.11, 41.65], [-4.92, 11.41, 39.42], [-3.4, 8.53, 39.42], [-6.21, 9.02, 39.42], [-5.41, 7.58, 37.21], [-6.92, 10.39, 37.23], [-2.62, 7.09, 37.22], [-4.65, 11.62, 34.72], [-3.57, 8.54, 35.02], [-6.2, 9.12, 34.88], [-5.6, 7.42, 32.67], [-7.67, 11.87, 34.7], [-2.88, 7.02, 32.91], [2.35, 7.47, 52.72], [-6.58, 14.39, 52.72], [0.96, 5.2, 52.81], [1.71, 3.79, 50.59], [0.21, 6.61, 50.59], [-5.7, 12.84, 50.63], [2.25, 7.59, 48.34], [-6.47, 14.27, 48.34], [0.96, 5.19, 48.34], [1.73, 3.77, 46.11], [0.18, 6.62, 46.11], [-5.7, 12.84, 46.11], [2.25, 7.59, 43.88], [-6.47, 14.27, 43.88], [0.96, 5.19, 43.88], [1.73, 3.77, 41.65], [0.18, 6.62, 41.65], [-5.7, 12.84, 41.65], [2.25, 7.59, 39.42], [-6.47, 14.27, 39.42], [0.96, 5.19, 39.42], [1.67, 3.81, 37.22], [0.18, 6.61, 37.13], [-5.72, 12.82, 37.13], [1.99, 7.55, 34.64], [-6.59, 14.54, 35.1], [0.94, 5.16, 34.82], [1.57, 3.68, 32.23], [-1.04, 8.73, 33.54], [-5.97, 13.18, 32.91], [-0.72, 13.2, 52.72], [0.59, 10.57, 52.72], [-2.12, 10.93, 52.81], [-1.36, 9.52, 50.59], [-2.87, 12.34, 50.59], [1.47, 9.02, 50.63], [-0.83, 13.33, 48.34], [0.7, 10.45, 48.34], [-2.11, 10.93, 48.34], [-1.34, 9.5, 46.11], [-2.89, 12.36, 46.11], [1.47, 9.02, 46.11], [-0.83, 13.33, 43.88], [0.7, 10.45, 43.88], [-2.11, 10.93, 43.88], [-1.34, 9.5, 41.65], [-2.89, 12.36, 41.65], [1.47, 9.02, 41.65], [-0.83, 13.33, 39.42], [0.7, 10.45, 39.42], [-2.11, 10.93, 39.42], [-1.33, 9.48, 37.16], [-2.86, 12.3, 37.16], [1.48, 9.01, 37.14], [-0.86, 13.3, 34.92], [0.68, 10.59, 34.96], [-2.06, 10.86, 34.88], [-3.42, 8.21, 30.7], [-3.8, 13.04, 31.43], [1.45, 9.26, 32.62], [-8.91, 9.38, 52.72], [-2.48, 16.31, 52.72], [-5.19, 16.67, 52.81], [-4.43, 15.26, 50.59], [4.3, 8.52, 50.59], [-1.6, 14.76, 50.63], [-9.02, 9.5, 48.34], [-2.38, 16.18, 48.34], [-5.19, 16.67, 48.34], [-4.41, 15.24, 46.11], [4.28, 8.53, 46.11], [-1.6, 14.75, 46.11], [-9.02, 9.5, 43.88], [-2.38, 16.18, 43.88], [-5.19, 16.67, 43.88], [-4.41, 15.24, 41.65], [4.28, 8.53, 41.65], [-1.6, 14.75, 41.65], [-9.02, 9.5, 39.42], [-2.38, 16.18, 39.42], [-5.19, 16.67, 39.42], [-4.41, 15.26, 37.16], [4.22, 8.55, 37.22], [-1.6, 14.73, 37.22], [-8.9, 9.29, 34.95], [-2.26, 16.15, 35.03], [-5.37, 16.84, 34.97], [-4.36, 15.33, 33.13], [4.01, 8.69, 31.74], [-1.8, 14.59, 32.83], [-1.75, 5.55, 52.72], [-0.43, 2.92, 52.72], [-3.14, 3.28, 52.81], [2.74, 11.43, 50.59], [-3.89, 4.7, 50.59], [0.45, 1.37, 50.63], [-1.85, 5.68, 48.34], [-0.33, 2.8, 48.34], [-3.14, 3.28, 48.34], [2.76, 11.41, 46.11], [-3.91, 4.71, 46.11], [0.45, 1.37, 46.11], [-1.85, 5.68, 43.88], [-0.33, 2.8, 43.88], [-3.14, 3.28, 43.88], [2.76, 11.41, 41.65], [-3.91, 4.71, 41.65], [0.45, 1.37, 41.65], [-1.85, 5.68, 39.42], [-0.33, 2.8, 39.42], [-3.14, 3.28, 39.42], [2.74, 11.46, 37.16], [-3.88, 4.7, 37.12], [0.47, 1.38, 37.13], [-1.88, 5.68, 34.9], [-0.39, 2.94, 34.9], [-3.11, 3.3, 34.78], [3.5, 10.01, 34.34], [-4.13, 4.79, 32.25], [0.6, 1.21, 32.9]], "largest_force_eV_per_A": 0.037}, "notes_on_the_results": {"warnings": ["The joined cell has rearranged, moving an atom of Sr in Sr₂Si by 1.8 Å and an atom of Mg in Mg₂Ge by 3.2 Å, and another search could end elsewhere.", "The crystals have begun to react or mix, and the values include that. These atoms have lost at least half of their shortest bonds to their own crystal, and are bonded to the other: 1 Mg of Mg₂Ge (from Ge to Si)."]}, "run_times": ["structure search with the learned potential PET-MAD and D3 (258 atoms): 449 s on 16 vCPUs (AMD EPYC).", "r²SCAN+rVV10 potentials and edges of a bulk crystal in our DFT code, 2 runs (3 to 12 atoms): 4 to 6 s each on 16 vCPUs (AMD EPYC).", "HSE06 band edges of a bulk crystal in our DFT code, 2 runs (3 to 12 atoms): 9 to 10 s each on 16 vCPUs (AMD EPYC).", "r²SCAN+rVV10 relaxation of a slab in our DFT code, 3 runs (108 to 258 atoms): 141 to 1,438 s each on 16 vCPUs (AMD EPYC).", "r²SCAN+rVV10 single point of a slab in our DFT code, 3 runs (108 to 258 atoms): 80 to 685 s each on 16 vCPUs (AMD EPYC, Intel Xeon)."]}